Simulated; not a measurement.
{"series": "Si at the Σ17 (530)[001] symmetric tilt boundary of bcc metals", "what_changes": "the host", "about": "These values are gathered from the members' own records, and the series may have further members that aren't given here. A pair of members is compared in the methods that have both. The methods disagree on it if two put it in opposite orders, each by more than any stated margin, and it's otherwise too close to tell if one is within that margin. Signs are counted likewise. A percentage is null where the mean size is within the margin. Agreement between methods doesn't show that they're right.", "quantities": [{"quantity": "segregation energy, in eV: the guest's lowest form at the boundary less its lowest in the bulk, so negative where it's bound", "methods_and_checks": ["r²SCAN relaxations, from a learned potential's search, with the other methods as single points on those structures, scaled to their own lattices. They're at 0 K, with one guest in a small periodic cell. In our tests on 14 cases in metals, twice the area moved the lowest segregation energy by 0.04 eV on average (6% of the mean size, and at most 0.20 eV), and the change in the work of separation by 0.05 eV on average (5% of the mean size, and at most 0.39 eV). Harder searches on other potentials found a form over 0.05 eV lower, in the bulk or at the boundary, in none of 40 random cases, and on the faces in 1 of 40. This sort missed its lab check, of segregation energies in metals. Differences between guests' enthalpies in one metal were off by 0.43 eV, or 139% of their measured size. The median of three of our higher-energy boundaries stood for a polycrystal. Ours is the lowest site's energy at 0 K, while a measurement is made hot, and averages over many sites."], "members": [{"member": "Mo", "r²SCAN": -0.64, "PBEsol": -0.51, "RPBE": -0.57}, {"member": "W", "r²SCAN": -1.32, "PBEsol": -1.03, "RPBE": -1.17}], "agreement": {"margin": 0.05, "all methods": {"on_each_member's_sign": {"agree": 2, "disagree": 0}, "on_each_pair's_order": {"agree": 1, "disagree": 0}}, "PBEsol against r²SCAN": {"on_each_member's_sign": {"agree": 2, "disagree": 0}, "on_each_pair's_order": {"agree": 1, "disagree": 0}, "mean_difference": 0.21, "mean_absolute_difference_as_percent_of_the_mean_size": 21.4, "mean_absolute_difference_in_changes_between_members_as_percent_of_their_mean_size": 23.5}, "RPBE against r²SCAN": {"on_each_member's_sign": {"agree": 2, "disagree": 0}, "on_each_pair's_order": {"agree": 1, "disagree": 0}, "mean_difference": 0.11, "mean_absolute_difference_as_percent_of_the_mean_size": 11.2, "mean_absolute_difference_in_changes_between_members_as_percent_of_their_mean_size": 11.8}}}, {"quantity": "change in the ideal work of separation, in eV for each guest, when the boundary is parted into two free faces, with the guest in its lowest form on or just under either face", "methods_and_checks": ["r²SCAN relaxations, from a learned potential's search, with the other methods as single points on those structures, scaled to their own lattices. They're at 0 K, with one guest in a small periodic cell. In our tests on 14 cases in metals, twice the area moved the lowest segregation energy by 0.04 eV on average (6% of the mean size, and at most 0.20 eV), and the change in the work of separation by 0.05 eV on average (5% of the mean size, and at most 0.39 eV). Harder searches on other potentials found a form over 0.05 eV lower, in the bulk or at the boundary, in none of 40 random cases, and on the faces in 1 of 40. This sort passed its lab check, of the sign of a guest's effect on cohesion in metals. Most of those measurements are loose, and the size of the change is unchecked."], "members": [{"member": "Mo", "r²SCAN": -1.12, "PBEsol": -1.06, "RPBE": -1.04}, {"member": "W", "r²SCAN": -1.67, "PBEsol": -1.65, "RPBE": -1.56}], "agreement": {"margin": 0.05, "all methods": {"on_each_member's_sign": {"agree": 2, "disagree": 0}, "on_each_pair's_order": {"agree": 1, "disagree": 0}}, "PBEsol against r²SCAN": {"on_each_member's_sign": {"agree": 2, "disagree": 0}, "on_each_pair's_order": {"agree": 1, "disagree": 0}, "mean_difference": 0.04, "mean_absolute_difference_as_percent_of_the_mean_size": 2.9, "mean_absolute_difference_in_changes_between_members_as_percent_of_their_mean_size": 7.3}, "RPBE against r²SCAN": {"on_each_member's_sign": {"agree": 2, "disagree": 0}, "on_each_pair's_order": {"agree": 1, "disagree": 0}, "mean_difference": 0.095, "mean_absolute_difference_as_percent_of_the_mean_size": 6.8, "mean_absolute_difference_in_changes_between_members_as_percent_of_their_mean_size": 5.5}}}]}